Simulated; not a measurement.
{"material": "Fm-3m Co₂FeAl(111) on C2/m As₂Te₃(100)", "family": "metals on semiconductors and insulators", "design": {"substrate": "As2Te3", "film": "Co2FeAl", "fit": 1}, "method": "One abrupt interface between two stoichiometric slabs in vacuum, at 0 K, with the film strained to the substrate. Indices are on the axes of each space group's standard setting. Each crystal was relaxed beforehand in r²SCAN+rVV10 in VASP. The learned potential PET-MAD ranked its faces and endings, and with D3 chose the arrangement, and but for magnetic metals and some other magnets set the film's thinning and inner displacements and each slab's far face, which DFT holds as they are. r²SCAN+rVV10 in our DFT code (PAW, 480 eV, dipole correction) relaxed up to 6 Å on each side of the interface, and the same atoms of each slab alone, for up to three pairs of endings. The values are those of the pair with the highest work of separation less the cost of its two cuts, which is the potential's. Band edges are those of the unstrained bulk crystals in HSE06, plus any spin–orbit shift from r²SCAN in VASP, lined up by the atoms' potentials in each slab's middle, and followed to the interface along any field there.", "check_against_measurements": {"summary": "The barriers were compared with published measurements on 249 pairs, whatever face was measured and with a pair's two barriers related by its measured gap, and were 0.45 eV off for electrons and 0.53 for holes (root mean square), with the largest misses on wide gaps. Their differences between two substrates under one metal beat predicting none, though for electrons only narrowly without the gaps of over 5 eV, but those between two metals on one substrate didn't: they were 0.44 eV off against 0.38, though 70% of those measured at 0.2 eV or more had the right sign. The works were compared with those of 62 pairs, mostly from liquid drops on ceramics or glass and then raised by 28% (the median by which the solid metals' calculated surface energies exceed their liquids' measured surface tensions), and were 0.76 J/m² too high on average, most of all on nitrides, SiC and diamond, and their differences were worse than predicting none (1.04 against 0.54 J/m²). The dipole is unchecked. Where two metals' barriers were calculated to differ by 0.65 eV or more, the measured difference was typically a third of that, so a ranking of metals is the calculation's, and may not hold in real contacts. The 25 electron barriers that were calculated at 0.6 eV or less, with 1.5 eV or more for holes, were 0.5 eV too low on average. About a fifth of the library was added after this comparison: most of its magnets, ordered alloys and semimetals, every crystal of over 24 atoms, and those with Pr, Nd or a noble gas. Eleven electron barriers with those metals, seven of them Cr's, were then 0.77 eV off, or 0.43 without Cr on BN, which was 2.2 eV too low. Three more were stopped unfinished.", "properties": {"electron barrier": {"bar": "missed, with an error in a change of substrate of 0.63 eV, against a bar of 0.40 and 1.31 for predicting no change", "least_change_taken_as_resolved": "0.65 eV"}, "hole barrier": {"bar": "missed, with an error in a change of substrate of 0.80 eV, against a bar of 0.40 and 1.71 for predicting no change", "least_change_taken_as_resolved": "0.8 eV"}}, "failed": {"a barrier's change between two metals on one substrate": "an error of 0.44 eV, against a bar of 0.40 and 0.38 for predicting no change", "work of separation": "an error in a change of 1.04 J/m², against a bar of 0.45 and 0.54 for predicting no change"}}, "warnings": ["Spin–orbit coupling may close or invert As₂Te₃'s gap, which these edges don't allow for, so they may be out by a few tenths of an eV.", "Nothing tests whether the two crystals would react, or whether this interface could be grown. Other faces, endings or oxygen contents can give very different values."], "caution": "Some of these results are doubtful; see the notes after them.", "substrate": {"formula": "As2Te3", "space_group": "C2/m", "lattice_lengths_A": [14.653, 4.022, 10.022], "face": "(100)", "cells_in_the_ending": 1, "outer_planes_before_relaxing": "Te, AsTe at 1.3 Å, AsTe at 2.6 Å", "hse06_gap_eV": 0.67, "r2scan_rvv10_gap_without_spin_orbit_coupling_eV": 0.57, "spin_orbit_coupling_included": true, "bare_ionisation_energy_eV": 4.88, "bare_electron_affinity_eV": 4.22}, "film": {"formula": "Co2FeAl", "space_group": "Fm-3m", "lattice_lengths_A": [5.644, 5.644, 5.644], "face": "(111)", "cells_in_the_ending": 1, "outer_planes_before_relaxing": "Co, Fe at 0.8 Å, Co at 1.6 Å, Al at 2.4 Å", "note": "The lattice lengths are the unstrained crystal's, and the bare levels the strained film's.", "bare_work_function_eV": 3.98}, "fit": "6 cells of Co₂FeAl(111) on 2 of As₂Te₃(100), with [10-1] along [010], in 80.6 Å² and 176 atoms; the film is strained by +0.8% and −3.3% in the plane and +1.4% along its normal", "values": {"electron_barrier_eV": 0.27, "hole_barrier_eV": 0.39, "work_of_separation_J_per_m2": 3.37, "shortest_distance_across_A": 2.33, "interface_dipole_eV": -0.52}, "standard_errors": {}, "definitions": {"electron_barrier_eV": "The substrate's conduction edge less the Fermi level.", "hole_barrier_eV": "The Fermi level less the substrate's valence edge.", "work_of_separation_J_per_m2": "The energy to part the interface into two relaxed slabs, with the film still strained.", "shortest_distance_across_A": "The shortest distance between an atom of the substrate and one of the film.", "interface_dipole_eV": "How far joining raises the film's levels against the substrate's, from where a common vacuum level puts them."}, "search": ["the learned potential PET-MAD, with D3's dispersion, relaxed 48 placings of 3 pairs of endings, and has a work of separation of 3.58 J/m² for this one", "As₂Te₃ ends, before relaxing and in one cell of its face, in Te, AsTe at 1.3 Å, AsTe at 2.6 Å", "Co₂FeAl ends, before relaxing and in one cell of its face, in Co, Fe at 0.8 Å, Co at 1.6 Å, Al at 2.4 Å", "the potential has no spin, and was given Ni in place of Co and Cr in place of Fe", "in the search, ferromagnetic Co₂FeAl kept its bulk's structure throughout"], "other_endings": ["in the same DFT with Co₂FeAl ending in Fe, Co at 0.8 Å, Al at 1.6 Å, Co at 2.4 Å, which ranks 1.18 J/m² behind: electron barrier 0.51 eV, hole barrier 0.15 eV, dipole −0.50 eV and work of separation 2.41 J/m² (its joined cell's furthest atom, of As, moved 3.79 Å; less sure, for a rearranged joined cell)"], "bonding": "shortest distance across 2.33 Å (Co–As, the film's atom first); contacts within 1.17 times their covalent radii and 0.7 Å of both atoms' shortest: Co–As 9.9 per nm² at 2.33–2.39 Å, Co–Te 19.8 per nm² at 2.50–2.68 Å, Fe–As 7.4 per nm² at 2.66–2.80 Å, Fe–Te 14.9 per nm² at 2.84–2.99 Å", "structure": {"cell_A": [[4.022, 0.0, 0.0], [0.0, 20.045, 0.0], [0.0, 0.0, 56.0]], "symbols": "Te As Te As Te Te As Te As Te Te As Te As Te Te As Te As Te Te As Te As Te Te As Te As Te Te As Te As Te Te As Te As Te Te As Te As Te Te As Te As Te Te As Te As Te Te As Te As Te Te As Te As Te Te As Te As Te Te As Te As Te Te As Te As Te Al Co Fe Co Al Co Fe Co Al Co Fe Co Al Co Fe Co Al Co Fe Co Al Co Fe Co Al Co Fe Co Al Co Fe Co Al Co Fe Co Al Co Fe Co Al Co Fe Co Al Co Fe Co Al Co Fe Co Al Co Fe Co Al Co Fe Co Al Co Fe Co Al Co Fe Co Al Co Fe Co Al Co Fe Co Al Co Fe Co Al Co Fe Co Al Co Fe Co Al Co Fe Co Al Co Fe Co", "substrate_atoms": 80, "positions_from_the_learned_potential_A": [[2.01, 5.13, 7.08], [4.02, 6.5, 8.28], [4.01, 1.83, 8.5], [2.0, 3.48, 9.62], [2.0, 8.78, 9.93], [4.02, 5.36, 10.65], [4.01, 0.61, 10.96], [2.0, 2.27, 12.08], [2.01, 7.55, 12.25], [0.0, 8.96, 13.46], [4.02, 4.61, 14.45], [2.01, 6.02, 15.66], [2.01, 1.3, 15.84], [4.02, 2.95, 16.95], [4.02, 8.18, 17.22], [2.01, 4.8, 18.0], [2.01, 0.01, 18.27], [4.02, 1.66, 19.38], [4.02, 6.96, 19.56], [2.01, 8.37, 20.76], [2.01, 4.02, 21.76], [0.0, 5.43, 22.96], [4.02, 0.71, 23.14], [2.01, 2.36, 24.25], [2.01, 7.59, 24.52], [4.02, 4.21, 25.31], [0.0, 9.44, 25.58], [2.01, 1.07, 26.68], [2.01, 6.37, 26.86], [0.0, 7.78, 28.07], [4.02, 3.43, 29.06], [2.03, 4.4, 30.57], [2.01, 19.85, 29.94], [0.03, 1.16, 31.37], [0.21, 7.06, 32.08], [2.01, 2.83, 32.71], [2.21, 8.79, 32.43], [2.48, 19.18, 35.47], [0.46, 2.46, 35.77], [2.47, 5.78, 35.46], [2.01, 15.15, 7.08], [4.02, 16.53, 8.28], [4.01, 11.85, 8.5], [2.0, 13.51, 9.62], [2.0, 18.8, 9.93], [4.02, 15.39, 10.65], [4.01, 10.63, 10.96], [2.0, 12.29, 12.08], [2.01, 17.58, 12.25], [0.0, 18.98, 13.46], [4.02, 14.64, 14.45], [2.01, 16.04, 15.66], [2.01, 11.32, 15.84], [4.02, 12.97, 16.95], [4.02, 18.2, 17.22], [2.01, 14.82, 18.0], [2.01, 10.03, 18.27], [4.02, 11.68, 19.38], [4.02, 16.98, 19.56], [2.01, 18.39, 20.76], [2.01, 14.05, 21.76], [0.0, 15.45, 22.96], [4.02, 10.73, 23.14], [2.01, 12.38, 24.25], [2.01, 17.61, 24.52], [4.02, 14.23, 25.31], [0.0, 19.46, 25.58], [2.01, 11.09, 26.68], [2.01, 16.39, 26.86], [0.0, 17.8, 28.07], [4.02, 13.45, 29.06], [1.55, 15.26, 30.43], [2.04, 10.16, 30.18], [3.82, 12.02, 31.27], [3.84, 16.82, 31.95], [2.03, 13.72, 32.54], [1.15, 19.07, 32.29], [0.46, 9.16, 35.47], [2.47, 12.48, 35.75], [0.46, 15.8, 35.47], [0.46, 11.41, 48.92], [2.47, 12.52, 48.09], [2.47, 10.3, 47.26], [0.46, 11.41, 46.44], [2.47, 12.52, 45.61], [2.47, 10.3, 44.79], [0.46, 11.41, 43.96], [2.47, 12.52, 43.13], [2.47, 10.3, 42.31], [0.46, 11.41, 41.48], [2.47, 12.52, 40.65], [2.47, 10.3, 39.83], [0.46, 11.41, 39.0], [2.47, 12.52, 38.18], [2.47, 10.3, 37.35], [0.46, 11.41, 36.52], [2.47, 14.75, 48.92], [0.46, 15.87, 48.09], [0.46, 13.64, 47.26], [2.47, 14.75, 46.44], [0.46, 15.87, 45.61], [0.46, 13.64, 44.79], [2.47, 14.75, 43.96], [0.46, 15.87, 43.13], [0.46, 13.64, 42.31], [2.47, 14.75, 41.48], [0.46, 15.87, 40.65], [0.46, 13.64, 39.83], [2.47, 14.75, 39.0], [0.46, 15.87, 38.18], [0.46, 13.64, 37.35], [2.47, 14.75, 36.52], [0.46, 18.09, 48.92], [2.47, 19.21, 48.09], [2.47, 16.98, 47.26], [0.46, 18.09, 46.44], [2.47, 19.21, 45.61], [2.47, 16.98, 44.79], [0.46, 18.09, 43.96], [2.47, 19.21, 43.13], [2.47, 16.98, 42.31], [0.46, 18.09, 41.48], [2.47, 19.21, 40.65], [2.47, 16.98, 39.83], [0.46, 18.09, 39.0], [2.47, 19.21, 38.18], [2.47, 16.98, 37.35], [0.46, 18.09, 36.52], [2.47, 1.39, 48.92], [0.46, 2.5, 48.09], [0.46, 0.27, 47.26], [2.47, 1.39, 46.44], [0.46, 2.5, 45.61], [0.46, 0.27, 44.79], [2.47, 1.39, 43.96], [0.46, 2.5, 43.13], [0.46, 0.27, 42.31], [2.47, 1.39, 41.48], [0.46, 2.5, 40.65], [0.46, 0.27, 39.83], [2.47, 1.39, 39.0], [0.46, 2.5, 38.18], [0.46, 0.27, 37.35], [2.47, 1.39, 36.52], [0.46, 4.73, 48.92], [2.47, 5.84, 48.09], [2.47, 3.62, 47.26], [0.46, 4.73, 46.44], [2.47, 5.84, 45.61], [2.47, 3.62, 44.79], [0.46, 4.73, 43.96], [2.47, 5.84, 43.13], [2.47, 3.62, 42.31], [0.46, 4.73, 41.48], [2.47, 5.84, 40.65], [2.47, 3.62, 39.83], [0.46, 4.73, 39.0], [2.47, 5.84, 38.18], [2.47, 3.62, 37.35], [0.46, 4.73, 36.52], [2.47, 8.07, 48.92], [0.46, 9.18, 48.09], [0.46, 6.96, 47.26], [2.47, 8.07, 46.44], [0.46, 9.18, 45.61], [0.46, 6.96, 44.79], [2.47, 8.07, 43.96], [0.46, 9.18, 43.13], [0.46, 6.96, 42.31], [2.47, 8.07, 41.48], [0.46, 9.18, 40.65], [0.46, 6.96, 39.83], [2.47, 8.07, 39.0], [0.46, 9.18, 38.18], [0.46, 6.96, 37.35], [2.47, 8.07, 36.52]], "relaxed_positions_A": [[2.01, 5.13, 7.08], [4.02, 6.5, 8.28], [4.01, 1.83, 8.5], [2.0, 3.48, 9.62], [2.0, 8.78, 9.93], [4.02, 5.36, 10.65], [4.01, 0.61, 10.96], [2.0, 2.27, 12.08], [2.01, 7.55, 12.25], [0.0, 8.96, 13.46], [4.02, 4.61, 14.45], [2.01, 6.02, 15.66], [2.01, 1.3, 15.84], [4.02, 2.95, 16.95], [4.02, 8.18, 17.22], [2.01, 4.8, 18.0], [2.01, 0.01, 18.27], [4.02, 1.66, 19.38], [4.02, 6.96, 19.56], [2.01, 8.37, 20.76], [2.01, 4.02, 21.76], [0.0, 5.43, 22.96], [4.02, 0.71, 23.14], [2.01, 2.36, 24.25], [2.01, 7.59, 24.52], [4.02, 4.21, 25.31], [0.0, 9.44, 25.58], [2.01, 1.07, 26.68], [2.01, 6.37, 26.86], [0.0, 7.78, 28.07], [4.02, 3.43, 29.06], [2.02, 4.43, 30.57], [2.04, 19.88, 29.96], [0.09, 1.18, 31.38], [0.27, 7.09, 32.07], [2.02, 2.86, 32.69], [2.24, 8.84, 32.43], [2.51, 19.19, 35.49], [0.47, 2.47, 35.82], [2.48, 5.76, 35.5], [2.01, 15.15, 7.08], [4.02, 16.53, 8.28], [4.01, 11.85, 8.5], [2.0, 13.51, 9.62], [2.0, 18.8, 9.93], [4.02, 15.39, 10.65], [4.01, 10.63, 10.96], [2.0, 12.29, 12.08], [2.01, 17.58, 12.25], [0.0, 18.98, 13.46], [4.02, 14.64, 14.45], [2.01, 16.04, 15.66], [2.01, 11.32, 15.84], [4.02, 12.97, 16.95], [4.02, 18.2, 17.22], [2.01, 14.82, 18.0], [2.01, 10.03, 18.27], [4.02, 11.68, 19.38], [4.02, 16.98, 19.56], [2.01, 18.39, 20.76], [2.01, 14.05, 21.76], [0.0, 15.45, 22.96], [4.02, 10.73, 23.14], [2.01, 12.38, 24.25], [2.01, 17.61, 24.52], [4.02, 14.23, 25.31], [0.0, 19.46, 25.58], [2.01, 11.09, 26.68], [2.01, 16.39, 26.86], [0.0, 17.8, 28.07], [4.02, 13.45, 29.06], [1.59, 15.25, 30.42], [2.08, 10.17, 30.15], [3.78, 12.03, 31.26], [3.88, 16.82, 31.98], [2.03, 13.74, 32.52], [1.22, 19.07, 32.3], [0.47, 9.19, 35.47], [2.49, 12.46, 35.81], [0.49, 15.77, 35.52], [0.48, 11.49, 48.89], [2.49, 12.6, 48.07], [2.49, 10.37, 47.24], [0.48, 11.49, 46.42], [2.49, 12.6, 45.59], [2.49, 10.37, 44.76], [0.48, 11.49, 43.94], [2.49, 12.6, 43.11], [2.49, 10.37, 42.29], [0.48, 11.47, 41.46], [2.49, 12.57, 40.67], [2.49, 10.33, 39.81], [0.48, 11.43, 39.02], [2.49, 12.53, 38.2], [2.49, 10.29, 37.35], [0.48, 11.43, 36.56], [2.49, 14.83, 48.89], [0.48, 15.94, 48.07], [0.48, 13.72, 47.24], [2.49, 14.83, 46.42], [0.48, 15.94, 45.59], [0.48, 13.72, 44.76], [2.49, 14.83, 43.94], [0.48, 15.94, 43.11], [0.48, 13.72, 42.29], [2.49, 14.81, 41.46], [0.48, 15.91, 40.65], [0.48, 13.67, 39.82], [2.49, 14.77, 39.02], [0.49, 15.87, 38.15], [0.48, 13.62, 37.38], [2.5, 14.69, 36.58], [0.48, 18.17, 48.89], [2.49, 19.28, 48.07], [2.49, 17.06, 47.24], [0.48, 18.17, 46.42], [2.49, 19.28, 45.59], [2.49, 17.06, 44.76], [0.48, 18.17, 43.94], [2.49, 19.28, 43.11], [2.49, 17.06, 42.29], [0.48, 18.15, 41.45], [2.49, 19.25, 40.65], [2.49, 17.01, 39.8], [0.48, 18.11, 39.01], [2.49, 19.21, 38.13], [2.5, 16.97, 37.37], [0.49, 18.07, 36.56], [2.49, 1.47, 48.89], [0.48, 2.58, 48.07], [0.48, 0.35, 47.24], [2.49, 1.47, 46.42], [0.48, 2.58, 45.59], [0.48, 0.35, 44.76], [2.49, 1.47, 43.94], [0.48, 2.58, 43.11], [0.48, 0.35, 42.29], [2.49, 1.44, 41.46], [0.48, 2.55, 40.67], [0.48, 0.31, 39.8], [2.49, 1.41, 39.01], [0.47, 2.51, 38.2], [0.48, 0.28, 37.36], [2.48, 1.41, 36.55], [0.48, 4.81, 48.89], [2.49, 5.92, 48.07], [2.49, 3.69, 47.24], [0.48, 4.81, 46.42], [2.49, 5.92, 45.59], [2.49, 3.69, 44.76], [0.48, 4.81, 43.94], [2.49, 5.92, 43.11], [2.49, 3.69, 42.29], [0.48, 4.79, 41.46], [2.49, 5.89, 40.65], [2.48, 3.65, 39.82], [0.47, 4.75, 39.01], [2.48, 5.85, 38.14], [2.48, 3.61, 37.37], [0.47, 4.68, 36.57], [2.49, 8.15, 48.89], [0.48, 9.26, 48.07], [0.48, 7.03, 47.24], [2.49, 8.15, 46.42], [0.48, 9.26, 45.59], [0.48, 7.03, 44.76], [2.49, 8.15, 43.94], [0.48, 9.26, 43.11], [0.48, 7.03, 42.29], [2.49, 8.13, 41.46], [0.48, 9.23, 40.64], [0.47, 6.99, 39.8], [2.49, 8.09, 39.01], [0.48, 9.19, 38.15], [0.47, 6.96, 37.35], [2.48, 8.06, 36.57]], "largest_force_eV_per_A": 0.05}, "notes_on_the_results": {"known_limit": "The crystals have begun to react or mix, which the values include, where atoms have lost at least half of their shortest bonds to their own crystal and are bonded to the other: 4 Te of As₂Te₃ (from As to Co) and 2 As of As₂Te₃ (from Te to Co). Against measurements of liquid metals on crystals with a gap, this method's works of separation did worse than predicting no change. They are those of ideal, clean faces, and can be many times the measured ones, above all on diamond, SiC and nitrides. Where a line on other endings gives only their values, their warnings weren't printed. Such an ending may have a field, charge in its bands, next to no gap or rearranged atoms, as about half of those in a test of junctions did. Our DFT code often warns that a k-mesh, which is shifted off Γ, lacks the crystal's symmetry. For 107 bulk crystals with that warning, the HSE06 gaps were within 0.1 eV of VASP's. Its effect on the slabs is untested.", "warnings": ["The joined cell has rearranged, moving an atom of As in As₂Te₃ by 4.0 Å, and another search could end elsewhere."]}, "run_times": ["structure search with the learned potential PET-MAD and D3 (176 atoms): 303 s on 16 vCPUs (Intel Xeon).", "r²SCAN+rVV10 potentials and edges of a bulk crystal in our DFT code (10 atoms): 6 s on 16 vCPUs (AMD EPYC).", "HSE06 band edges of a bulk crystal in our DFT code (10 atoms): 19 s on 16 vCPUs (AMD EPYC).", "r²SCAN+rVV10 relaxation of a slab in our DFT code, 4 runs (176 atoms): 1,250 to 3,844 s each on 60 vCPUs (AMD EPYC).", "r²SCAN+rVV10 single point of a slab in our DFT code, 2 runs (176 atoms): 848 to 1,222 s each on 60 vCPUs (AMD EPYC).", "r²SCAN+rVV10 relaxation of a slab in our DFT code, 3 runs (80 to 96 atoms): 155 to 428 s each on 16 vCPUs (AMD EPYC, Intel Xeon).", "r²SCAN+rVV10 single point of a slab in our DFT code, 3 runs (80 to 96 atoms): 83 to 144 s each on 16 vCPUs (AMD EPYC, Intel Xeon).", "r²SCAN+rVV10 relaxation of a slab in our DFT code, with no result as it stopped with an error, 8 runs: 1,122 to 2,065 s each on 16 vCPUs (AMD EPYC, Intel Xeon)."]}